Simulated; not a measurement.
{"property": "nucleation of a metal on a surface: a small cluster", "metal": "Ir", "atoms": 2, "substrate": "Si₀.₅Ge₀.₅(100)-(2×1), with one H on each dimer atom", "series": ["Ir clusters on Si₀.₅Ge₀.₅(100)-(2×1), with one H on each dimer atom, by the number of atoms", "Clusters of 2 atoms on Si₀.₅Ge₀.₅(100)-(2×1), with one H on each dimer atom, by the metal", "Clusters of 2 Ir atoms, by the substrate"], "slab": "The slab was cut from the bulk crystal, with 7 atomic layers and an H-capped back. The lowest 2 layers and their H are held. Its cell has 80 atoms. The alloy is one random arrangement, with each layer half Ge and every dimer Si–Ge, whereas Ge gathers at a real face.", "method": "Plane-wave PAW DFT, with a dipole correction, a 2×2 k-mesh shifted off Γ and 0.03 eV of Gaussian smearing, from which the energies are extrapolated to none. r²SCAN+rVV10 (cutoff 570 eV) chose the structures. PBEsol (510 eV) and rev-vdW-DF2 (510 eV) relaxed those again wherever they give a value, with no wider search. All are on r²SCAN+rVV10's lattice. HSE06+D3(BJ) (510 eV) gives single points on r²SCAN+rVV10's structures. In the DFT code each final energy had a search for lower electronic states with collinear spins, which doesn't try every magnetic order. There is no spin–orbit, zero-point or thermal term, and no vibrations were calculated. The free atom is in each method's lowest state, which needn't be the real atom's.", "search": "The learned potentials PET-MAD-S v1.6.0 and PET-OMat-S v1.0.0 (with D3) and a third one relaxed 430 random, grown and altered starts, and any that split or came within 4.3 Å of its periodic image was dropped. r²SCAN+rVV10 at 450 eV on a 1×1 k-mesh shifted off Γ began to relax 8 of their low structures, and went on with 2, of which 1 had the full settings. A potential also chose some of the relaxations' steps, but every structure here ends on DFT's own forces (at most 0.06 eV/Å, or 0.08 in the other relaxed methods).", "definitions": "On the learned potentials most of this metal's clusters break bonds of this surface, so flat and heaped ones aren't compared. The energies are of the lowest structure that was met by relaxing clusters onto the surface, and include any reaction, so the binding against free atoms is only a lower bound. A positive binding is a gain.", "known_errors": "This method missed our own marks against measurements. In r²SCAN+rVV10, dimers' binding on metals had a median error of 47% (0.09 eV; always guessing the measured median gives 34%), too strong in 6 of 14, with the right sign in 10 of 11 changes over 0.1 eV. Lone atoms' binding, nearly all on metals, had a median error of 26% (0.53 eV; always guessing the measured median gives 15%), too strong in 21 of 26, with the right sign in 48 of 62 changes over 0.1 eV. Whether the flat cluster of six is the lower gave the observed wetting in 50 of 59 pairs, and wrongly said 'wets' in 9 and 'does not wet' in 0, while guessing that metals alone are wetted gets 50. No nitride, silica or passivated face was among these. A search of twice the effort from another seed, on 5 random pairs of this sort, ended over 0.1 eV lower for 3 of 10 structures and as much higher for 1 (by at most 0.6 eV, or 4% of that one's binding against free atoms).", "doubts": ["Some of these results are doubtful; see the notes after them."], "energies_eV": {"energy per atom over the bulk metal": {"r²SCAN+rVV10": 1.28, "PBEsol": 0.89, "rev-vdW-DF2": 1.02}, "binding per atom, against free atoms": {"r²SCAN+rVV10": 6.3, "PBEsol": 7.49, "rev-vdW-DF2": 6.69, "HSE06+D3(BJ)": 6.07}}, "structures_in_r²SCAN+rVV10": {"surface_cell_ang": [[11.07, 0.0], [0.0, 11.07]], "lowest": {"shape": "a line", "distances_between_neighbours_ang": [2.99], "each_atom's_nearest_in_the_slab_ang": ["H 1.61, Si 2.30, Si 2.37, Si 2.53, Ge 2.55, Ge 2.60, Si 2.61", "H 1.74, Si 2.30, Si 2.31, Si 2.41, Si 2.53, Ge 2.55"], "heights_over_the_clean_slab's_highest_atom_but_H_ang": [-0.11, -0.47], "slab_bonds_parted": {"Ge–H": 1, "Ge–Si": 2, "H–Si": 1, "Si–Si": 2}, "largest_move_of_a_slab_atom_but_H_ang": 1.3, "bader_charge_e": -2.68, "atoms'_Hirshfeld_moments_muB": [0.0, 0.0], "moment_of_the_cell_muB": 0.0, "highest_filled_and_lowest_empty_level_on_the_mesh_from_the_vacuum_eV": [-5.07, -4.41], "binding_within_the_cluster_lifted_off_and_frozen_eV": 1.94, "binding_of_that_frozen_cluster_to_the_slab_eV": 10.66, "distance_to_its_periodic_image_ang": 9.1, "atoms_from_its_middle_ang": ["Ir -1.11 0.98 0.18", "Ir 1.11 -0.98 -0.18"], "nearest_slab_atoms_ang": ["H -1.16 1.02 1.79", "H 2.12 -0.07 0.91", "Si 1.16 1.30 0.08", "Si 0.99 -1.39 -2.45", "Si -1.03 -0.69 -1.49", "Si 2.77 -2.69 -0.53", "Si -3.62 1.24 0.27", "Ge -1.15 -1.47 0.89", "Ge -1.36 3.56 0.33", "Si -1.72 1.58 -2.29", "Si -3.16 3.04 -1.11"]}}, "states_in_HSE06+D3(BJ)": {"lowest": {"moment_of_the_cell_muB": 0.0, "highest_filled_and_lowest_empty_level_on_the_mesh_from_the_vacuum_eV": [-5.23, -4.24]}, "clean slab": {"band_edges_from_the_vacuum_on_a_2x2_mesh_through_Gamma_eV": [-5.22, -3.4]}}, "lone_adatom": {"in_r²SCAN+rVV10": {"each_atom's_nearest_in_the_slab_ang": ["H 1.59, Si 2.38, Si 2.40, Si 2.43, Ge 2.48, Si 2.53, Si 2.61, Ge 2.61"], "heights_over_the_clean_slab's_highest_atom_but_H_ang": [-0.11], "slab_bonds_parted": {"Ge–H": 1, "Ge–Si": 1}, "largest_move_of_a_slab_atom_but_H_ang": 0.77, "bader_charge_e": -1.14, "atoms'_Hirshfeld_moments_muB": [0.1], "moment_of_the_cell_muB": 1.0, "highest_filled_and_lowest_empty_level_on_the_mesh_from_the_vacuum_eV": [-4.98, -4.2]}}, "free_atom's_unpaired_electrons": {"r²SCAN+rVV10": 3.0, "PBEsol": 3.0, "rev-vdW-DF2": 3.0, "HSE06+D3(BJ)": 3.0}, "bulk_metal_cohesive_energy_eV": {"r²SCAN+rVV10": 7.58, "PBEsol": 8.38, "rev-vdW-DF2": 7.71}, "clean_slab_in_r²SCAN+rVV10": {"band_edges_from_the_vacuum_on_a_2x2_mesh_through_Gamma_eV": [-5.02, -3.58]}, "notes_on_the_results": {"doubts": ["Where a surface reacts, a wider search often finds a lower lone adatom, and this one has had none. So no binding of a lone adatom, or against one, is given.", "On the learned potentials, bonds of the slab parted under 100% of the clusters of four that were let down on it. Such structures are many, so a lower one may well have been missed, for the lone adatom too.", "The program questioned the state or energy of the lowest cluster in HSE06+D3(BJ) (dispersion_reference_change)."]}, "run_times": ["relaxations with a learned potential, and not DFT, 3 runs (81 to 82 atoms): 8 s each on one shared H100.", "search for a cluster's structures on the learned potential PET-MAD-S v1.6.0, 2 runs (81 to 82 atoms): 509 to 1,501 s each on 8 vCPUs (AMD EPYC).", "search for a cluster's structures on the learned potential PET-OMat-S v1.0.0, 2 runs (81 to 82 atoms): 405 to 652 s each on 8 vCPUs (AMD EPYC, Intel Xeon).", "r²SCAN+rVV10 points of a first look at a cluster, in the DFT code, 10 runs (81 to 82 atoms): 117 to 270 s each on 8 vCPUs (AMD EPYC, AMD EPYC 9755, Intel Xeon).", "r²SCAN+rVV10 points of a first look at a cluster (first steps chosen on PET-MAD-S v1.6.0, corrected to them), in the DFT code, 2 runs (81 to 82 atoms): 178 to 683 s each on 8 vCPUs (AMD EPYC 9755).", "r²SCAN+rVV10 points of a first look at a cluster (first steps chosen on PET-OMat-S v1.0.0, corrected to them), in the DFT code, 4 runs (81 to 82 atoms): 122 to 319 s each on 8 vCPUs (AMD EPYC, AMD EPYC 9755, Intel Xeon).", "r²SCAN+rVV10 points that relax a cluster (first steps chosen on PET-OMat-S v1.0.0, corrected to them), in the DFT code, 3 runs (81 to 82 atoms): 60 to 492 s each on 8 vCPUs (AMD EPYC 9755).", "r²SCAN+rVV10 points that relax a cluster, with the search for lower states (first steps chosen on PET-OMat-S v1.0.0, corrected to them), in the DFT code, 2 runs (81 to 82 atoms): 333 to 534 s each on 16 vCPUs (Intel Xeon, Intel Xeon 6975P-C).", "PBEsol points that relax a cluster, with the search for lower states (first steps chosen on PET-OMat-S v1.0.0, corrected to them), in the DFT code, 2 runs (81 to 82 atoms): 396 to 412 s each on 16 vCPUs (AMD EPYC 9755, Intel Xeon).", "rev-vdW-DF2 points that relax a cluster, with the search for lower states (first steps chosen on PET-OMat-S v1.0.0, corrected to them), in the DFT code, 2 runs (81 to 82 atoms): 403 to 429 s each on 16 vCPUs (Intel Xeon, Intel Xeon Platinum 8375C).", "HSE06+D3(BJ) single point of a cluster on its slab, with the search for lower states, in the DFT code, 2 runs (81 to 82 atoms): 1,245 to 1,785 s each on 32 vCPUs (AMD EPYC 9755).", "r²SCAN+rVV10 single points of a cluster lifted off its slab, with the search for lower states, in the DFT code (2 atoms): 1,251 s on 8 vCPUs (AMD EPYC 9755).", "r²SCAN+rVV10 relaxation of a clean slab (80 atoms): 257 s on 16 vCPUs (AMD EPYC 9755).", "test of whether clusters break a slab's bonds, on the learned potential PET-MAD-S v1.6.0 (84 atoms): 337 s on 4 vCPUs (AMD EPYC).", "test of whether clusters break a slab's bonds, on the learned potential PET-OMat-S v1.0.0 (84 atoms): 265 s on 4 vCPUs (AMD EPYC).", "drawing of a cluster's random starts, 5 runs (81 to 83 atoms): 3 to 4 s each on 4 vCPUs (AMD EPYC, Intel Xeon).", "r²SCAN+rVV10 points that relax a cluster, in the DFT code, 2 runs (81 atoms): 125 to 164 s each on 8 vCPUs (AMD EPYC 9755).", "r²SCAN+rVV10 points that relax a cluster (first steps chosen on PET-MAD-S v1.6.0, corrected to them), in the DFT code (81 atoms): 317 s on 8 vCPUs (AMD EPYC 9755).", "r²SCAN+rVV10 points that relax a cluster, with the search for lower states, in the DFT code (81 atoms): 478 s on 16 vCPUs (AMD EPYC 9755).", "PBEsol relaxation of a clean slab, 2 runs (80 atoms): 65 to 124 s each on 16 vCPUs (Intel Xeon).", "rev-vdW-DF2 relaxation of a clean slab, 2 runs (80 atoms): 36 to 201 s each on 16 vCPUs (AMD EPYC, AMD EPYC 9755).", "r²SCAN+rVV10 single point of a clean slab, with the search for lower states, in the DFT code (80 atoms): 92 s on 16 vCPUs (AMD EPYC).", "r²SCAN+rVV10 states of a free atom in the DFT code (1 atoms): 242 s on 8 vCPUs (AMD EPYC).", "r²SCAN+rVV10 relaxation of a bulk metal in the DFT code (1 atoms): 12 s on 8 vCPUs (AMD EPYC).", "r²SCAN+rVV10 single point of a clean slab, for its band edges, in the DFT code (80 atoms): 14 s on 32 vCPUs (AMD EPYC).", "PBEsol single point of a clean slab, with the search for lower states, in the DFT code (80 atoms): 54 s on 16 vCPUs (AMD EPYC).", "PBEsol states of a free atom in the DFT code (1 atoms): 33 s on 8 vCPUs (AMD EPYC).", "PBEsol relaxation of a bulk metal in the DFT code (1 atoms): 8 s on 8 vCPUs (AMD EPYC).", "rev-vdW-DF2 single point of a clean slab, with the search for lower states, in the DFT code (80 atoms): 74 s on 16 vCPUs (AMD EPYC).", "rev-vdW-DF2 states of a free atom in the DFT code (1 atoms): 81 s on 8 vCPUs (AMD EPYC).", "rev-vdW-DF2 relaxation of a bulk metal in the DFT code (1 atoms): 10 s on 8 vCPUs (AMD EPYC).", "HSE06+D3(BJ) single point of a clean slab, with the search for lower states, in the DFT code (80 atoms): 875 s on 32 vCPUs (Intel Xeon).", "HSE06+D3(BJ) states of a free atom in the DFT code (1 atoms): 86 s on 8 vCPUs (AMD EPYC).", "HSE06+D3(BJ) single point of a clean slab, for its band edges, in the DFT code (80 atoms): 74 s on 32 vCPUs (AMD EPYC 9755)."]}